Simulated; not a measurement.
{"formula": "LiCr2N3", "space_group": "Cmcm", "property": "altermagnetism and spin splitting", "method": {"name": "r²SCAN", "program": "dft", "known_error": "Its classing of a given order agreed with a second analysis for all 137 antiferromagnets in our tests, so it is as sure as the calculated order and structure."}, "notes": ["The remaining notes are on the crystal's structure and ground state.", "A non-collinear magnetic order, of which none was calculated, may be lower.", "r²SCAN can give a metal moments that are too large, or that the real one lacks, and can choose the wrong order."], "caution": "The crystal's structure or ground state is in some doubt; see the notes after the results.", "values": {"is_altermagnet": false, "largest_spin_moment_within_a_sphere_μB": 1.59, "best_other_order_less_best_altermagnet_meV_per_magnetic_atom": -130}, "structure": {"cell": {"a": 9.94, "b": 5.951, "c": 4.059}, "sites": [["Li", "4c", 0, 0.1595, 0.25], ["Cr", "8g", 0.1617, 0.6696, 0.25], ["N", "4c", 0, 0.7966, 0.25], ["N", "8g", 0.1806, 0.3503, 0.25]], "relaxed_in": "r²SCAN", "starting_structure": "a guess, made by putting other elements into another crystal's structure, and relaxing or resizing it with learned potentials"}, "ground_state": {"method": "r²SCAN", "program": "dft", "energy_above_hull_meV_per_atom": 117, "magnetic_order": "antiferromagnetic"}, "notes_on_the_results": {"notes": ["In the calculated order, spins are opposed in half of the Cr–Cr pairs at 2.86 Å and in none at 3.21 Å. The real crystal's pattern can be another.", "It isn't an altermagnet, since a translation takes one spin's atoms to the other's, which makes the two spins' bands the same at every k-point. Of the orders that were searched, the best altermagnet lies 130 meV per Cr higher. That compares the best order of each sort on the structure and k-points of the search's rougher runs, and so leaves out what each gains by relaxing.", "The remaining notes are on the crystal's structure and ground state.", "In its magnetic order, a distortion strains the crystal by up to 0.2% and shifts atoms by up to 0.03 Å, which is averaged out in the structure that is given.", "Without a U, r²SCAN may turn an insulating nitride with moments into a metal: in our tests HSE06 opened a gap of over 0.3 eV in 12 of 40 such metals."]}}